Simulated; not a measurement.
{"material": "P6₃/mmc Ru(10-10) on I-42d CuBS₂(110)", "family": "metals on semiconductors and insulators", "design": {"substrate": "CuBS2", "film": "Ru", "fit": 1}, "method": "One abrupt interface between two stoichiometric slabs in vacuum, at 0 K, with the film strained to the substrate. Indices are on the axes of each space group's standard setting. Each crystal was relaxed beforehand in r²SCAN+rVV10 in VASP. The learned potential PET-MAD ranked its faces and endings, and with D3 chose the arrangement, and but for magnetic metals and some other magnets set the film's thinning and inner displacements and each slab's far face, which DFT holds as they are. r²SCAN+rVV10 in our DFT code (PAW, 480 eV, dipole correction) relaxed up to 6 Å on each side of the interface, and the same atoms of each slab alone, for up to three pairs of endings. The values are those of the pair with the highest work of separation less the cost of its two cuts, which is the potential's less what the bare slabs gain in DFT. Band edges are those of the unstrained bulk crystals in HSE06, plus any spin–orbit shift from r²SCAN in VASP, lined up by the atoms' potentials in each slab's middle, and followed to the interface along any field there.", "check_against_measurements": {"summary": "The barriers were compared with published measurements on 249 pairs, whatever face was measured and with a pair's two barriers related by its measured gap, and were 0.45 eV off for electrons and 0.53 for holes (root mean square), with the largest misses on wide gaps. Their differences between two substrates under one metal beat predicting none, though for electrons only narrowly without the gaps of over 5 eV, but those between two metals on one substrate didn't: they were 0.44 eV off against 0.38, though 70% of those measured at 0.2 eV or more had the right sign. The works were compared with those of 62 pairs, mostly from liquid drops on ceramics or glass and then raised by 28% (the median by which the solid metals' calculated surface energies exceed their liquids' measured surface tensions), and were 0.76 J/m² too high on average, most of all on nitrides, SiC and diamond, and their differences were worse than predicting none (1.04 against 0.54 J/m²). The dipole is unchecked. Where two metals' barriers were calculated to differ by 0.65 eV or more, the measured difference was typically a third of that, so a ranking of metals is the calculation's, and may not hold in real contacts. The 25 electron barriers that were calculated at 0.6 eV or less, with 1.5 eV or more for holes, were 0.5 eV too low on average. About a fifth of the library was added after this comparison: most of its magnets, ordered alloys and semimetals, every crystal of over 24 atoms, and those with Pr, Nd or a noble gas. Eleven electron barriers with those metals, seven of them Cr's, were then 0.77 eV off, or 0.43 without Cr on BN, which was 2.2 eV too low. Three more were stopped unfinished.", "properties": {"electron barrier": {"bar": "missed, with an error in a change of substrate of 0.63 eV, against a bar of 0.40 and 1.31 for predicting no change", "least_change_taken_as_resolved": "0.65 eV"}, "hole barrier": {"bar": "missed, with an error in a change of substrate of 0.80 eV, against a bar of 0.40 and 1.71 for predicting no change", "least_change_taken_as_resolved": "0.8 eV"}}, "failed": {"a barrier's change between two metals on one substrate": "an error of 0.44 eV, against a bar of 0.40 and 0.38 for predicting no change", "work of separation": "an error in a change of 1.04 J/m², against a bar of 0.45 and 0.54 for predicting no change"}}, "known_limit": "Against measurements of liquid metals on crystals with a gap, this method's works of separation did worse than predicting no change. They are those of ideal, clean faces, and can be many times the measured ones, above all on diamond, SiC and nitrides. Our DFT code often warns that a k-mesh, which is shifted off Γ, lacks the crystal's symmetry. For 107 bulk crystals with that warning, the HSE06 gaps were within 0.1 eV of VASP's. Its effect on the slabs is untested.", "warnings": ["Nothing tests how far the two crystals would react in time, or whether this interface could be grown. Other faces, endings or oxygen contents can give very different values."], "caution": "Some of these results are doubtful; see the notes after them.", "substrate": {"formula": "CuBS2", "space_group": "I-42d", "lattice_lengths_A": [4.974, 4.974, 9.012], "face": "(110)", "cells_in_the_ending": 1, "outer_planes_before_relaxing": "CuBS, S at 0.4 Å, CuBS at 1.9 Å, S at 2.1 Å", "on_the_relaxed_bare_face": "each element's outermost atom lies at a depth of 0.0 Å for S, 0.8 Å for Cu and 1.0 Å for B", "hse06_gap_eV": 2.74, "r2scan_rvv10_gap_without_spin_orbit_coupling_eV": 1.91, "spin_orbit_coupling_included": true, "bare_ionisation_energy_eV": 6.03, "bare_electron_affinity_eV": 3.29}, "film": {"formula": "Ru", "space_group": "P6_3/mmc", "lattice_lengths_A": [2.699, 2.699, 4.267], "face": "(10-10)", "cells_in_the_ending": 1, "outer_planes_before_relaxing": "Ru, Ru at 0.8 Å, Ru at 2.3 Å", "note": "The lattice lengths are the unstrained crystal's, and the bare levels the strained film's.", "bare_work_function_eV": 4.84}, "fit": "8 cells of Ru(10-10) on 3 of CuBS₂(110), with [2-42-3] along [1-10], in 95.1 Å² and 212 atoms; the film is strained by +2.8% and +0.4% in the plane and −0.9% along its normal", "values": {"electron_barrier_eV": 1.28, "hole_barrier_eV": 1.46, "work_of_separation_J_per_m2": 2.4, "shortest_distance_across_A": 2.04, "interface_dipole_eV": 0.27}, "standard_errors": {}, "definitions": {"electron_barrier_eV": "The substrate's conduction edge less the Fermi level.", "hole_barrier_eV": "The Fermi level less the substrate's valence edge.", "work_of_separation_J_per_m2": "The energy to part the interface into two relaxed slabs, with the film still strained.", "shortest_distance_across_A": "The shortest distance between an atom of the substrate and one of the film.", "interface_dipole_eV": "How far joining raises the film's levels against the substrate's, from where a common vacuum level puts them."}, "search": ["the learned potential PET-MAD, with D3's dispersion, relaxed 32 placings, and has a work of separation of 2.43 J/m² for this one", "CuBS₂ ends, before relaxing and in one cell of its face, in CuBS, S at 0.4 Å, CuBS at 1.9 Å, S at 2.1 Å", "Ru ends, before relaxing and in one cell of its face, in Ru, Ru at 0.8 Å, Ru at 2.3 Å"], "other_endings": [], "bonding": "shortest distance across 2.04 Å (Ru–B, the film's atom first); contacts within 1.17 times their covalent radii and 0.7 Å of both atoms' shortest: Ru–B 8.4 per nm² at 2.04–2.56 Å, Ru–S 15.8 per nm² at 2.24–2.75 Å, Ru–Cu 8.4 per nm² at 2.50–2.89 Å", "structure": {"cell_A": [[4.329, 5.545, 0.0], [-12.82, 5.545, 0.0], [0.0, 0.0, 43.2]], "symbols": "S Cu B S S Cu B S S Cu B S S Cu B S S Cu B S S Cu B S S Cu B S S Cu B S S Cu B S S Cu B S S Cu B S S Cu B S S Cu B S S Cu B S S Cu B S S Cu B S S Cu B S S Cu B S S Cu B S S Cu B S S Cu B S S Cu B S S Cu B S S Cu B S S Cu B S S Cu B S S Cu B S S Cu B S S Cu B S S Cu B S S Cu B S S Cu B S S Cu B S Ru Ru Ru Ru Ru Ru Ru Ru Ru Ru Ru Ru Ru Ru Ru Ru Ru Ru Ru Ru Ru Ru Ru Ru Ru Ru Ru Ru Ru Ru Ru Ru Ru Ru Ru Ru Ru Ru Ru Ru Ru Ru Ru Ru Ru Ru Ru Ru Ru Ru Ru Ru Ru Ru Ru Ru Ru Ru Ru Ru Ru Ru Ru Ru Ru Ru Ru Ru Ru Ru Ru Ru Ru Ru Ru Ru Ru Ru Ru Ru", "substrate_atoms": 132, "positions_from_the_learned_potential_A": [[-5.33, 6.14, 6.82], [-4.69, 8.1, 7.61], [-6.69, 5.46, 7.75], [-7.01, 3.59, 7.45], [-2.21, 6.33, 8.85], [-4.45, 5.57, 8.85], [-7.77, 8.27, 9.04], [-5.94, 8.87, 9.27], [-7.41, 3.3, 10.62], [-7.1, 5.52, 10.82], [-4.94, 8.32, 10.82], [-5.02, 6.39, 10.97], [-5.71, 9.16, 12.38], [-7.8, 8.32, 12.56], [-4.25, 5.55, 12.56], [-2.39, 6.09, 12.75], [-5.25, 6.09, 14.14], [-4.94, 8.32, 14.32], [-7.1, 5.55, 14.32], [-7.18, 3.61, 14.51], [-2.16, 6.39, 15.9], [-4.25, 5.55, 16.08], [-7.8, 8.32, 16.08], [-5.94, 8.86, 16.27], [-7.41, 3.32, 17.65], [-7.1, 5.55, 17.84], [-4.94, 8.32, 17.84], [-5.02, 6.39, 18.03], [-5.71, 9.16, 19.41], [-7.8, 8.32, 19.6], [-4.25, 5.55, 19.6], [-2.39, 6.09, 19.79], [-5.28, 6.15, 21.14], [-4.88, 8.35, 21.41], [-7.11, 5.56, 21.35], [-7.15, 3.65, 21.66], [-2.14, 6.49, 22.86], [-9.97, 5.45, 23.15], [-7.85, 8.33, 23.1], [-6.06, 8.79, 23.55], [-6.74, 3.27, 25.01], [-6.75, 5.82, 24.71], [-6.29, 8.59, 25.43], [-4.59, 6.02, 25.18], [-11.05, 6.14, 6.82], [-10.41, 8.1, 7.61], [-12.4, 5.46, 7.75], [-8.4, 9.14, 7.45], [-7.92, 6.33, 8.85], [-10.17, 5.57, 8.85], [-0.67, 2.72, 9.04], [1.16, 3.33, 9.27], [-8.79, 8.84, 10.62], [-8.49, 11.07, 10.82], [-10.65, 8.32, 10.82], [-10.73, 6.39, 10.97], [1.39, 3.61, 12.38], [-0.69, 2.77, 12.56], [-9.96, 5.55, 12.56], [-8.11, 6.09, 12.75], [-10.96, 6.09, 14.14], [-10.66, 8.32, 14.32], [0.0, 0.0, 14.32], [-8.57, 9.16, 14.51], [-7.88, 6.39, 15.9], [-9.96, 5.55, 16.08], [-0.69, 2.77, 16.08], [1.16, 3.32, 16.27], [-8.8, 8.86, 17.65], [0.0, 0.0, 17.84], [-10.66, 8.32, 17.84], [-10.74, 6.39, 18.03], [1.39, 3.61, 19.41], [-0.69, 2.77, 19.6], [-9.96, 5.55, 19.6], [-8.11, 6.09, 19.79], [-10.96, 6.05, 21.19], [-10.63, 8.26, 21.31], [-8.5, 11.07, 21.36], [-8.59, 9.15, 21.56], [-7.92, 6.37, 22.93], [1.5, 5.55, 23.01], [-0.59, 2.78, 23.12], [1.22, 3.29, 23.27], [-8.88, 8.65, 24.83], [3.1, 5.41, 24.99], [1.87, 3.23, 25.08], [-10.75, 6.0, 25.21], [0.38, 6.14, 6.82], [-3.3, 2.56, 7.61], [-0.97, 5.46, 7.75], [-1.3, 3.59, 7.45], [-0.82, 0.78, 8.85], [1.27, 5.57, 8.85], [-2.05, 8.27, 9.04], [-4.55, 3.33, 9.27], [-1.69, 3.3, 10.62], [-1.38, 5.52, 10.82], [-3.55, 2.78, 10.82], [0.7, 6.39, 10.97], [-4.33, 3.61, 12.38], [-6.41, 2.77, 12.56], [1.47, 5.55, 12.56], [-1.0, 0.55, 12.75], [0.47, 6.09, 14.14], [-3.55, 2.77, 14.32], [-1.39, 5.55, 14.32], [-1.47, 3.61, 14.51], [-0.77, 0.84, 15.9], [1.47, 5.55, 16.08], [-6.41, 2.77, 16.08], [-4.55, 3.32, 16.27], [-1.7, 3.32, 17.65], [-1.39, 5.55, 17.84], [-3.55, 2.77, 17.84], [0.7, 6.39, 18.03], [-4.33, 3.61, 19.41], [-2.08, 8.32, 19.6], [1.47, 5.55, 19.6], [-1.0, 0.55, 19.79], [0.48, 6.12, 21.13], [-3.42, 2.76, 21.25], [-1.36, 5.58, 21.34], [-1.4, 3.64, 21.58], [-0.72, 0.83, 22.95], [-4.24, 5.62, 22.99], [-6.17, 2.85, 23.16], [-4.34, 3.36, 23.19], [-1.54, 3.21, 24.75], [-1.83, 5.54, 24.86], [-3.42, 3.23, 24.86], [0.33, 5.99, 24.9], [-9.81, 8.77, 36.38], [0.86, 1.84, 35.74], [-9.81, 7.38, 34.22], [-11.97, 6.0, 33.47], [-9.81, 8.77, 31.88], [0.86, 1.84, 31.14], [-9.82, 7.39, 29.58], [-11.98, 5.99, 28.86], [-9.8, 8.77, 27.39], [0.89, 1.92, 26.48], [-1.26, 6.0, 36.38], [-3.41, 4.61, 35.74], [-1.26, 4.61, 34.22], [-3.42, 3.23, 33.47], [-1.25, 6.0, 31.88], [-3.41, 4.61, 31.14], [-1.27, 4.6, 29.54], [-3.43, 3.23, 28.82], [-1.21, 5.99, 27.32], [-3.47, 4.57, 26.54], [3.03, 6.0, 36.38], [0.88, 4.61, 35.74], [3.03, 4.61, 34.22], [0.87, 3.23, 33.47], [3.03, 6.0, 31.88], [0.87, 4.61, 31.14], [3.02, 4.6, 29.6], [0.86, 3.22, 28.83], [3.04, 6.02, 27.41], [1.05, 4.62, 26.54], [-5.52, 8.77, 36.38], [-7.67, 7.38, 35.74], [-5.53, 7.38, 34.22], [-7.68, 6.0, 33.47], [-5.52, 8.77, 31.88], [-7.67, 7.39, 31.15], [-5.54, 7.36, 29.59], [-7.69, 6.0, 28.82], [-5.54, 8.74, 27.31], [-7.71, 7.44, 26.52], [-5.56, 3.22, 36.38], [-3.38, 7.38, 35.74], [-1.24, 7.38, 34.22], [-3.4, 6.0, 33.47], [-5.56, 3.23, 31.88], [-3.38, 7.39, 31.14], [-1.23, 7.4, 29.56], [-3.38, 6.02, 28.86], [-5.59, 3.2, 27.25], [-3.39, 7.37, 26.54], [-1.28, 3.22, 36.38], [-3.43, 1.84, 35.74], [-1.28, 1.84, 34.22], [0.89, 6.0, 33.47], [-1.27, 3.23, 31.88], [-3.43, 1.85, 31.14], [-1.29, 1.88, 29.57], [0.9, 6.0, 28.91], [-1.24, 3.24, 27.23], [-3.4, 1.88, 26.49], [-9.83, 6.0, 36.38], [-7.65, 10.16, 35.74], [-9.83, 4.61, 34.22], [-7.66, 8.77, 33.47], [-9.83, 6.0, 31.88], [-7.65, 10.16, 31.13], [-9.83, 4.62, 29.59], [-7.65, 8.77, 28.84], [-9.86, 5.99, 27.32], [-7.67, 10.09, 26.45], [-5.54, 6.0, 36.38], [-7.69, 4.61, 35.74], [-5.55, 4.61, 34.22], [-3.38, 8.77, 33.47], [-5.54, 6.0, 31.88], [-7.69, 4.61, 31.14], [-5.54, 4.61, 29.54], [-3.39, 8.76, 28.83], [-5.57, 6.0, 27.31], [-7.82, 4.57, 26.63]], "relaxed_positions_A": [[-5.33, 6.14, 6.82], [-4.69, 8.1, 7.61], [-6.69, 5.46, 7.75], [-7.01, 3.59, 7.45], [-2.21, 6.33, 8.85], [-4.45, 5.57, 8.85], [-7.77, 8.27, 9.04], [-5.94, 8.87, 9.27], [-7.41, 3.3, 10.62], [-7.1, 5.52, 10.82], [-4.94, 8.32, 10.82], [-5.02, 6.39, 10.97], [-5.71, 9.16, 12.38], [-7.8, 8.32, 12.56], [-4.25, 5.55, 12.56], [-2.39, 6.09, 12.75], [-5.25, 6.09, 14.14], [-4.94, 8.32, 14.32], [-7.1, 5.55, 14.32], [-7.18, 3.61, 14.51], [-2.16, 6.39, 15.9], [-4.25, 5.55, 16.08], [-7.8, 8.32, 16.08], [-5.94, 8.86, 16.27], [-7.41, 3.32, 17.65], [-7.1, 5.55, 17.84], [-4.94, 8.32, 17.84], [-5.02, 6.39, 18.03], [-5.71, 9.16, 19.41], [-7.8, 8.32, 19.6], [-4.25, 5.55, 19.6], [-2.39, 6.09, 19.79], [-5.28, 6.15, 21.14], [-4.9, 8.37, 21.46], [-7.12, 5.55, 21.36], [-7.15, 3.64, 21.65], [-2.15, 6.47, 22.89], [-9.97, 5.45, 23.15], [-7.82, 8.34, 23.11], [-6.03, 8.79, 23.56], [-6.71, 3.26, 25.03], [-6.74, 5.82, 24.7], [-6.3, 8.6, 25.47], [-4.59, 6.01, 25.22], [-11.05, 6.14, 6.82], [-10.41, 8.1, 7.61], [-12.4, 5.46, 7.75], [-8.4, 9.14, 7.45], [-7.92, 6.33, 8.85], [-10.17, 5.57, 8.85], [-0.67, 2.72, 9.04], [1.16, 3.33, 9.27], [-8.79, 8.84, 10.62], [-8.49, 11.07, 10.82], [-10.65, 8.32, 10.82], [-10.73, 6.39, 10.97], [1.39, 3.61, 12.38], [-0.69, 2.77, 12.56], [-9.96, 5.55, 12.56], [-8.11, 6.09, 12.75], [-10.96, 6.09, 14.14], [-10.66, 8.32, 14.32], [0.0, 0.0, 14.32], [-8.57, 9.16, 14.51], [-7.88, 6.39, 15.9], [-9.96, 5.55, 16.08], [-0.69, 2.77, 16.08], [1.16, 3.32, 16.27], [-8.8, 8.86, 17.65], [0.0, 0.0, 17.84], [-10.66, 8.32, 17.84], [-10.74, 6.39, 18.03], [1.39, 3.61, 19.41], [-0.69, 2.77, 19.6], [-9.96, 5.55, 19.6], [-8.11, 6.09, 19.79], [-10.95, 6.06, 21.19], [-10.63, 8.28, 21.32], [-8.49, 11.07, 21.36], [-8.57, 9.15, 21.55], [-7.91, 6.38, 22.92], [1.53, 5.54, 22.98], [-0.58, 2.78, 23.11], [1.23, 3.3, 23.27], [-8.87, 8.65, 24.83], [3.11, 5.41, 25.0], [1.87, 3.24, 25.11], [-10.74, 5.98, 25.21], [0.38, 6.14, 6.82], [-3.3, 2.56, 7.61], [-0.97, 5.46, 7.75], [-1.3, 3.59, 7.45], [-0.82, 0.78, 8.85], [1.27, 5.57, 8.85], [-2.05, 8.27, 9.04], [-4.55, 3.33, 9.27], [-1.69, 3.3, 10.62], [-1.38, 5.52, 10.82], [-3.55, 2.78, 10.82], [0.7, 6.39, 10.97], [-4.33, 3.61, 12.38], [-6.41, 2.77, 12.56], [1.47, 5.55, 12.56], [-1.0, 0.55, 12.75], [0.47, 6.09, 14.14], [-3.55, 2.77, 14.32], [-1.39, 5.55, 14.32], [-1.47, 3.61, 14.51], [-0.77, 0.84, 15.9], [1.47, 5.55, 16.08], [-6.41, 2.77, 16.08], [-4.55, 3.32, 16.27], [-1.7, 3.32, 17.65], [-1.39, 5.55, 17.84], [-3.55, 2.77, 17.84], [0.7, 6.39, 18.03], [-4.33, 3.61, 19.41], [-2.08, 8.32, 19.6], [1.47, 5.55, 19.6], [-1.0, 0.55, 19.79], [0.48, 6.13, 21.13], [-3.43, 2.78, 21.27], [-1.36, 5.57, 21.36], [-1.4, 3.64, 21.56], [-0.7, 0.83, 22.95], [-4.28, 5.66, 23.04], [-6.16, 2.86, 23.18], [-4.34, 3.37, 23.2], [-1.54, 3.25, 24.72], [-1.72, 5.55, 24.92], [-3.42, 3.2, 24.87], [0.43, 6.01, 24.87], [-9.82, 8.76, 36.41], [0.85, 1.83, 35.78], [-9.83, 7.37, 34.26], [-11.98, 5.99, 33.5], [-9.82, 8.76, 31.92], [0.85, 1.82, 31.17], [-9.83, 7.38, 29.6], [-11.98, 5.99, 28.88], [-9.82, 8.77, 27.41], [0.89, 1.89, 26.47], [-1.27, 5.98, 36.41], [-3.42, 4.6, 35.78], [-1.27, 4.6, 34.26], [-3.43, 3.21, 33.5], [-1.26, 5.99, 31.92], [-3.42, 4.6, 31.17], [-1.27, 4.59, 29.58], [-3.45, 3.23, 28.84], [-1.25, 5.97, 27.38], [-3.44, 4.58, 26.55], [3.02, 5.98, 36.41], [0.87, 4.6, 35.78], [3.02, 4.6, 34.26], [0.86, 3.21, 33.5], [3.02, 5.99, 31.92], [0.86, 4.59, 31.16], [3.01, 4.59, 29.62], [0.86, 3.2, 28.86], [3.01, 6.01, 27.42], [0.99, 4.58, 26.54], [-5.53, 8.76, 36.41], [-7.68, 7.37, 35.78], [-5.54, 7.37, 34.26], [-7.7, 5.99, 33.5], [-5.53, 8.76, 31.92], [-7.68, 7.38, 31.17], [-5.55, 7.35, 29.61], [-7.69, 5.98, 28.83], [-5.53, 8.74, 27.35], [-7.71, 7.43, 26.54], [-5.58, 3.21, 36.41], [-3.4, 7.37, 35.78], [-1.25, 7.37, 34.26], [-3.41, 5.99, 33.5], [-5.57, 3.21, 31.92], [-3.39, 7.37, 31.16], [-1.23, 7.39, 29.59], [-3.39, 6.0, 28.89], [-5.58, 3.2, 27.28], [-3.39, 7.38, 26.55], [-1.29, 3.21, 36.41], [-3.44, 1.83, 35.78], [-1.29, 1.83, 34.26], [0.88, 5.99, 33.5], [-1.28, 3.21, 31.92], [-3.44, 1.83, 31.17], [-1.3, 1.85, 29.6], [0.88, 5.99, 28.92], [-1.24, 3.21, 27.24], [-3.41, 1.89, 26.54], [-9.84, 5.98, 36.41], [-7.66, 10.14, 35.78], [-9.85, 4.6, 34.26], [-7.67, 8.76, 33.5], [-9.84, 5.99, 31.92], [-7.66, 10.15, 31.16], [-9.85, 4.61, 29.61], [-7.67, 8.77, 28.85], [-9.86, 5.97, 27.33], [-7.67, 10.07, 26.44], [-5.56, 5.98, 36.41], [-7.7, 4.6, 35.78], [-5.56, 4.6, 34.26], [-3.39, 8.76, 33.5], [-5.55, 5.99, 31.92], [-7.7, 4.61, 31.17], [-5.55, 4.6, 29.58], [-3.39, 8.74, 28.86], [-5.58, 6.0, 27.35], [-7.81, 4.57, 26.62]], "largest_force_eV_per_A": 0.069}, "notes_on_the_results": {"warnings": ["The joined cell has rearranged, moving an atom of B in CuBS₂ by 1.5 Å, and another search could end elsewhere.", "The crystals have begun to react or mix, and the values include that. These atoms have lost at least half of their shortest bonds to their own crystal, and are bonded to the other: 4 S of CuBS₂ (from B to Ru) and 1 B of CuBS₂ (from S to Ru)."]}, "run_times": ["structure search with the learned potential PET-MAD and D3 (212 atoms): 333 s on 16 vCPUs (Intel Xeon).", "r²SCAN+rVV10 potentials and edges of a bulk crystal in our DFT code (8 atoms): 5 s on 16 vCPUs (AMD EPYC).", "HSE06 band edges of a bulk crystal in our DFT code (8 atoms): 9 s on 16 vCPUs (AMD EPYC).", "r²SCAN+rVV10 relaxation of a slab in our DFT code, 3 runs (80 to 212 atoms): 68 to 1,428 s each on 16 vCPUs (Intel Xeon).", "r²SCAN+rVV10 single point of a slab in our DFT code (212 atoms): 673 s on 60 vCPUs (Intel Xeon).", "r²SCAN+rVV10 single point of a slab in our DFT code, 2 runs (80 to 132 atoms): 121 to 282 s each on 16 vCPUs (Intel Xeon)."]}